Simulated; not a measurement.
{"formula": "Y5Ga6", "space_group": "Cmmm", "property": "magnetic ground state among collinear orders", "method": {"name": "r²SCAN", "program": "dft", "known_error": "On metals with no moment on V to Ni or in an f shell in our tests, it told rightly whether a magnet has a net moment or is an antiferromagnet in 4 of 7, gave moments to 7 of 18 that have no magnetic order, and made weak magnets' moments several times too large. Its competing phases and elements may have used one too. Put on one zero, their energies agreed within 0.13 meV per atom in nine of ten, but about one magnetic run in fifty ended in another state."}, "notes": ["The moments are spins alone, and a site's is that within a sphere whose radius is about 0.4 of its atom's shortest bond.", "A label such as Y2 counts that element's sites, in the structure's order.", "The polarisation is averaged over about 0.1 eV."], "caution": "Some of these results are doubtful; see the notes after them.", "structure": {"cell": {"a": 4.097, "b": 29.057, "c": 4.269}, "sites": [["Y", "2a", 0, 0, 0], ["Y", "4i", 0, 0.3843, 0], ["Y", "4j", 0, 0.1977, 0.5], ["Ga", "4i", 0, 0.2774, 0], ["Ga", "4j", 0, 0.0903, 0.5], ["Ga", "4j", 0, 0.4585, 0.5]], "relaxed_in": "r²SCAN", "starting_structure": "a guess, made by putting other elements into another crystal's structure, and relaxing or resizing it with learned potentials"}, "values": {"magnetic_order": "ferromagnetic", "kind_of_order_is_decided_in_this_method": false, "net_moment_μB_per_formula_unit": 1.21, "magnetisation_T": 0.055, "site_moments_μB": {"Y2": 0.11, "Y3": 0.11}, "spin_polarisation_at_fermi_level_percent": 35, "list_of_orders": [{"order": "parallel spins", "energy_meV_per_magnetic_atom": 0}, {"order": "no moments", "energy_meV_per_magnetic_atom": 13.2}]}, "ground_state": {"method": "r²SCAN", "program": "dft", "energy_above_hull_meV_per_atom": 2}, "notes_on_the_results": {"notes": ["By their coarse meshes of k-points, the list's energies can be several meV off.", "The magnetic order is undecided, since a rougher run with opposed spins, which are slight within the atomic spheres, ended near or below parallel spins and wasn't followed up. The values are for the lowest of the other states. DFT often gives a metal weak moments that the real one lacks, so this one's may not be real.", "No state is clearly lower than this one, of those found from seven collinear starts. The list's distances and energies, per magnetic atom, are from rougher runs with fewer k-points, on the structure relaxed from parallel spins. With the two compared states relaxed and with the full k-points, the best other state lies 12.8 meV per magnetic atom higher. One rougher run, whose opposed spins are slight within the atomic spheres, ended 1.2 meV per magnetic atom below parallel spins, and isn't counted among the other states. So parallel spins may lead by less or not at all. The atoms that count as magnetic here are 4/5 of the Y."]}}